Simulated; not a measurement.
{"series": "Paramagnetic pairs with a vacancy of Ga in wurtzite GaN, at the charge +2", "what_changes": "its partner (a small v is a vacancy)", "about": "These values are gathered from the members' own records, and the series may have further members that aren't given here. A pair of members is compared in the methods that have both. The methods disagree on it if two put it in opposite orders, each by more than any stated margin, and it's otherwise too close to tell if one is within that margin. Signs are counted likewise. A percentage is null where the mean size is within the margin. Agreement between methods doesn't show that they're right.", "quantities": [{"quantity": "the principal hyperfine coupling of ⁶⁹Ga, for the shell and along the axis where it's largest in HSE06, in MHz", "methods_and_checks": ["These are calculated by DFT in VASP, in HSE06, a dielectric-dependent PBE0, r²SCAN and PBEsol, all at HSE06's static structure, with no spin–orbit coupling. Even in the hybrids, a small isotropic part can be off by tens of per cent or more for that reason, as each record's tests on radicals show. Each cell has one k-point. For the same spin density a coupling goes as 1/S. Against measured couplings, HSE06's median error in size was 7% for nuclei other than transition-metal guests' own, which passed our check, and 39% for those, which missed it: d³ and d⁵ ions were too small, and the d⁷ and d⁸ ions of Co, Ni and Cu too large."], "members": [{"member": "F_N, S = 3/2", "note": "another state is close", "HSE06": -37.0, "DD-PBE0": -36.1, "r²SCAN": -38.8, "PBEsol": -32.6}, {"member": "Mn_Ga, S = 5/2", "note": "another state is close", "HSE06": -21.5, "DD-PBE0": -21.0, "r²SCAN": -22.6, "PBEsol": -19.6}, {"member": "v_N, S = 1", "HSE06": -54.2, "DD-PBE0": -51.7, "r²SCAN": -54.6, "PBEsol": -44.8}], "agreement": {"margin": 1.0, "all methods": {"on_each_member's_sign": {"agree": 3, "disagree": 0}, "on_each_pair's_order": {"agree": 3, "disagree": 0}}, "DD-PBE0 against HSE06": {"on_each_member's_sign": {"agree": 3, "disagree": 0}, "on_each_pair's_order": {"agree": 3, "disagree": 0}, "mean_difference": 1.3, "mean_absolute_difference_as_percent_of_the_mean_size": 3.5, "mean_absolute_difference_in_changes_between_members_as_percent_of_their_mean_size": 6.1}, "r²SCAN against HSE06": {"on_each_member's_sign": {"agree": 3, "disagree": 0}, "on_each_pair's_order": {"agree": 3, "disagree": 0}, "mean_difference": -1.1, "mean_absolute_difference_as_percent_of_the_mean_size": 2.9, "mean_absolute_difference_in_changes_between_members_as_percent_of_their_mean_size": 4.3}, "PBEsol against HSE06": {"on_each_member's_sign": {"agree": 3, "disagree": 0}, "on_each_pair's_order": {"agree": 3, "disagree": 0}, "mean_difference": 5.23, "mean_absolute_difference_as_percent_of_the_mean_size": 13.9, "mean_absolute_difference_in_changes_between_members_as_percent_of_their_mean_size": 22.9}}}, {"quantity": "the principal hyperfine coupling of ¹⁴N, for the shell and along the axis where it's largest in HSE06, in MHz", "methods_and_checks": ["These are calculated by DFT in VASP, in HSE06, a dielectric-dependent PBE0, r²SCAN and PBEsol, all at HSE06's static structure, with no spin–orbit coupling. Even in the hybrids, a small isotropic part can be off by tens of per cent or more for that reason, as each record's tests on radicals show. Each cell has one k-point. For the same spin density a coupling goes as 1/S. Against measured couplings, HSE06's median error in size was 7% for nuclei other than transition-metal guests' own, which passed our check, and 39% for those, which missed it: d³ and d⁵ ions were too small, and the d⁷ and d⁸ ions of Co, Ni and Cu too large."], "members": [{"member": "F_N, S = 3/2", "note": "another state is close", "HSE06": 37.2, "DD-PBE0": 36.0, "r²SCAN": 45.3, "PBEsol": 28.0}, {"member": "Mn_Ga, S = 5/2", "note": "another state is close", "HSE06": 22.6, "DD-PBE0": 21.9, "r²SCAN": 27.6, "PBEsol": 17.3}, {"member": "v_N, S = 1", "HSE06": 55.8, "DD-PBE0": 52.8, "r²SCAN": 64.8, "PBEsol": 40.8}], "agreement": {"margin": 1.0, "all methods": {"on_each_member's_sign": {"agree": 3, "disagree": 0}, "on_each_pair's_order": {"agree": 3, "disagree": 0}}, "DD-PBE0 against HSE06": {"on_each_member's_sign": {"agree": 3, "disagree": 0}, "on_each_pair's_order": {"agree": 3, "disagree": 0}, "mean_difference": -1.63, "mean_absolute_difference_as_percent_of_the_mean_size": 4.2, "mean_absolute_difference_in_changes_between_members_as_percent_of_their_mean_size": 6.9}, "r²SCAN against HSE06": {"on_each_member's_sign": {"agree": 3, "disagree": 0}, "on_each_pair's_order": {"agree": 3, "disagree": 0}, "mean_difference": 7.37, "mean_absolute_difference_as_percent_of_the_mean_size": 19.1, "mean_absolute_difference_in_changes_between_members_as_percent_of_their_mean_size": 12.0}, "PBEsol against HSE06": {"on_each_member's_sign": {"agree": 3, "disagree": 0}, "on_each_pair's_order": {"agree": 3, "disagree": 0}, "mean_difference": -9.83, "mean_absolute_difference_as_percent_of_the_mean_size": 25.5, "mean_absolute_difference_in_changes_between_members_as_percent_of_their_mean_size": 29.2}}}]}